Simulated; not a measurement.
{"formula": "Mn2MoSe4", "space_group": "P1", "property": "Bader charges", "method": {"name": "r²SCAN, with Bader's analysis of the density", "program": "our DFT code", "known_error": "In our tests on over 100 crystals, our DFT code's and VASP's mean charges of an element differed by 0.01 e in the median, and by about 0.3 e at most, in perchlorates, where our DFT code's match a calculation with all the electrons."}, "notes": ["Sites are numbered by element in the order of the structure's list, and are given only where an element's atoms differ by 0.05 e or more.", "A Bader charge is not an oxidation state: in a salt it's usually smaller, and in an alloy it also counts how the atoms share the space.", "Our own script averages the atoms' charges, and gives any maximum of the density on a bond between two like atoms of a non-metal or metalloid to those atoms.", "Electrons between the atoms, as in an electride, count as an atom's unless the density has a maximum there.", "The remaining notes are on the crystal's structure and ground state.", "Without a U, r²SCAN can turn an insulating sulfide or selenide with moments into a metal, as r²SCAN did GaV₄S₈ in our tests, though most such metals had no gap in HSE06 either.", "r²SCAN can give a metal moments that are too large, or that the real one lacks, and can choose the wrong order."], "caution": "The crystal's structure or ground state is in some doubt; see the notes after the results.", "structure": {"cell": {"a": 6.675, "b": 6.766, "c": 6.888, "alpha": 93.01, "beta": 93.03, "gamma": 92.7}, "sites": [["Mn", "1a", 0, 0, 0], ["Mn", "1a", 0.0477, 0.4019, 0.234], ["Mn", "1a", 0.2521, 0.0463, 0.3801], ["Mn", "1a", 0.9003, 0.1909, 0.5758], ["Mo", "1a", 0.6892, 0.1479, 0.2057], ["Mo", "1a", 0.8738, 0.8307, 0.3326], ["Se", "1a", 0.0825, 0.8837, 0.6508], ["Se", "1a", 0.1906, 0.7424, 0.1581], ["Se", "1a", 0.2212, 0.3732, 0.5507], ["Se", "1a", 0.3186, 0.2178, 0.0705], ["Se", "1a", 0.5927, 0.9778, 0.5221], ["Se", "1a", 0.6797, 0.816, 0.0087], ["Se", "1a", 0.7355, 0.4733, 0.4137], ["Se", "1a", 0.84, 0.3189, 0.9257]], "relaxed_in": "r²SCAN", "starting_structure": "a guess, made by putting other elements into another crystal's structure, and relaxing or resizing it with learned potentials"}, "values": {"mean_charges_e": {"Mn": 0.97, "Mo": 0.89, "Se": -0.71}, "charges_of_unlike_sites_e": {"Mn1": 0.94, "Mn2": 1.01, "Mn3": 0.99, "Mn4": 0.96, "Se1": -0.73, "Se2": -0.74, "Se3": -0.67, "Se4": -0.75, "Se5": -0.72, "Se6": -0.6, "Se7": -0.72, "Se8": -0.75}, "mean_basin_volumes_Å3": {"Mn": 11.1, "Mo": 14.9, "Se": 29.3}}, "ground_state": {"method": "r²SCAN", "program": "our DFT code", "energy_above_hull_meV_per_atom": 239, "magnetic_order": "antiferromagnetic"}, "notes_on_the_results": {"notes": ["The remaining notes are on the crystal's structure and ground state.", "Against the structure on which the magnetic orders were first compared, the lowest one's relaxation strains the crystal by up to 1.2% and shifts atoms by up to 0.07 Å."]}, "run_times": {"this_property": ["Our DFT code, r²SCAN single point with Bader charges (28 atoms, 160 k-points, spin-polarised): 11 min on 16 vCPUs (AMD EPYC)."]}}